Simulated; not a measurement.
{"title": "H dissolved in RuO₂, between its sites and at its vacancies", "series": ["H in conducting borides, oxides and phosphides, at vacancies", "H in conducting borides, oxides and phosphides, between the sites", "Light impurities in RuO₂, at O vacancies", "Light impurities in RuO₂, at Ru vacancies", "Light impurities in RuO₂, between the sites"], "method": "Plane-wave PAW DFT in VASP 6.6.1, in a neutral periodic cell of the ideal crystal, of fixed size, with no spin–orbit coupling. The supercells have no spin, though PBEsol tested the guest's main structures for a moment. The learned potentials PET-MAD-S 1.6 and PET-OMat-S 1.0 proposed structures and shaped the optimiser's steps, and give none of the values. r²SCAN relaxed them with quicker settings: a coarse 2×2×2 k-mesh, a smearing of 0.2 eV, a cutoff of 400 eV, and softer PAW datasets, some with fewer semicore shells. Those also gave the guest's force constants, by central differences with the host held still. Its final energies are single points at 500 eV, with the recommended or harder datasets, on a 5×5×5 mesh in the coarse mesh's density (Harris's energy), extrapolated from a smearing of 0.1 eV to none. For those each structure was given any symmetry that it had within 0.1 Å, and stretched to those datasets' lattice, which was relaxed at 800 eV. r²SCAN+rVV10, PBEsol and RPBE gave single points at those structures on the coarse mesh, stretched to each one's own lattice (for r²SCAN+rVV10 only to first order, by the pressure), and take r²SCAN's correction for the mesh and its force constants. Each relaxed its own gases and elements.", "search": "Each potential relaxed the guest from starts all over the crystal and within 2.8 Å of each vacancy, and shook the lowest forms. Forms with a neighbour of another element in the vacancy, and the guest at that neighbour's site, were also sought. r²SCAN screened the unlike low ones by single points, and relaxed the likeliest. A lower form can be missed, and the guest meets no other defect or guest. Twenty random cases were searched again, harder and from another seed but with the same potentials. They gave no lower interstitial, and one trap that was 0.04 eV lower. ", "definitions": "A solution energy is that of putting one guest atom in the crystal, in the lowest form found, and is positive where that costs energy. It's static unless it has the zero-point energies, of the guest and the gas alone. At a vacancy the guest may take the empty site or lie beside it, and the removed atom joins its own pure element (O₂ gas; hexagonal close-packed Ru), so those energies are lower in a crystal that is poor in that element, and the sites are not for one equilibrium. A binding energy is that gained when an interstitial guest meets a vacancy that is already there. A solubility is the guests per host atom in equilibrium with 1 bar of each named gas, for an ideal gas and guests that don't meet. Above about −2 it only says how far the guest's activity must fall for the solution to be dilute, and any compound that the guest forms with the host would cap it. Values at a temperature count the guest's own harmonic vibrations and its equivalent places, but not the host's vibrations, expansion, melting or changes of phase, which can be worth a decade or two. A relaxation volume is the defect's swelling of the crystal at a fixed shape: the rise in the cell's pressure times its volume, over the bulk modulus for an even scaling of the perfect crystal. A free crystal's can differ much where the crystal is anisotropic or its atoms shift under pressure, and a small one even in sign. The strain energy is roughly what the even swelling would release, and hasn't been taken off.", "known_errors": "We found no sound measurement for this sort of guest and host, so these values are unchecked. In tests, a still finer mesh moved solution and binding energies by up to 0.07 eV (6%) in eight cases, harder datasets at 600 eV by up to 0.04 eV (1%) in six, and a self-consistent density moved five solution energies by up to 0.03 eV (1%). Seventeen metals' vacancies were within 3% of a second program's. The fine mesh's own correction can be 0.6 eV (20 to 60%), so the other methods, which borrow it, aren't wholly independent. The cell's size wasn't tested. Relaxation volumes come from the coarse mesh, and were up to 12% off for five interstitials, and probably about 20% for copper's vacancy, though one doubtful test gave 50%.", "doubts": ["In tests with spin in another program, r²SCAN gave this crystal moments, alone or around a vacancy, which are probably an error of that functional. These runs leave them out.", "Some of these results are doubtful; see the notes after them."], "host": {"name": "RuO₂", "structure": "rutile", "space_group": "P4_2/mnm (136)", "r²SCAN lattice constants, Å": [4.482, 4.482, 3.11], "r²SCAN bulk modulus, under a uniform stretch with no relaxation, GPa": 290, "supercell": "144 sites, about 13 Å or more from their images", "formation energy, eV per atom": {"r²SCAN": -1.17, "r²SCAN+rVV10": -1.22, "PBEsol": -1.11, "RPBE": -0.84}, "r²SCAN mean Bader charges, e": {"Ru": 1.82, "O": -0.91}}, "forms": {"as an interstitial": {"solution energy, eV": {"from H₂ gas": {"static": {"r²SCAN": -0.26, "r²SCAN+rVV10": -0.27, "PBEsol": -0.21, "RPBE": -0.04}, "with zero-point energies": {"r²SCAN": -0.07, "r²SCAN+rVV10": -0.08, "PBEsol": -0.01, "RPBE": 0.15}}}, "agreement": "r²SCAN, r²SCAN+rVV10, PBEsol and RPBE put the static solution energy from H₂ gas from -0.27 to -0.04 eV, a spread of 88% of r²SCAN's value.", "log₁₀ of the solubility in this form": {"under H₂": {"100 °C": {"r²SCAN": -1.7, "r²SCAN+rVV10": -1.6, "PBEsol": -2.5, "RPBE": -4.6}, "400 °C": {"r²SCAN": -2.5, "r²SCAN+rVV10": -2.4, "PBEsol": -2.9, "RPBE": -4.1}, "800 °C": {"r²SCAN": -2.9, "r²SCAN+rVV10": -2.8, "PBEsol": -3.1, "RPBE": -3.9}}}, "r²SCAN's lowest form": {"form": "The guest lies 1.22 Å from the nearest site, which is one of O.", "guest's nearest atoms' distances, Å": {"O": [0.99]}, "guest's Bader charge, e": 0.65, "guest's Bader volume, Å³": 1.3, "quanta of the guest's vibrations, meV": [107, 129, 408], "relaxation volume, Å³": 3.5, "strain energy of the fixed cell, eV": 0.01, "atoms around the guest (x y z from it, Å)": "O 0.64 -0.75 0.00; O -0.94 1.77 0.00; O -1.50 -0.46 1.57; O -1.50 -0.46 -1.57; Ru 2.27 0.52 0.00; Ru -2.37 0.43 0.00; O 1.33 1.34 1.55; O 1.33 1.34 -1.55; Ru -0.13 -1.84 1.60; Ru -0.13 -1.84 -1.60; O -0.97 -2.69 0.00; Ru -0.08 2.68 1.56; Ru -0.08 2.68 -1.56; O 0.77 -0.94 3.12; O 0.77 -0.94 -3.12; O 3.04 -0.43 1.55; O 3.04 -0.43 -1.55"}}, "at the O vacancy": {"lone vacancy's formation energy, eV": {"r²SCAN": 3.98, "r²SCAN+rVV10": 4.15, "PBEsol": 3.93, "RPBE": 3.19}, "solution energy, with the making of the vacancy, eV": {"from H₂ gas": {"static": {"r²SCAN": 2.6, "r²SCAN+rVV10": 2.7, "PBEsol": 2.52, "RPBE": 2.22}, "with zero-point energies": {"r²SCAN": 2.65, "r²SCAN+rVV10": 2.74, "PBEsol": 2.57, "RPBE": 2.27}}}, "binding energy, eV": {"static": {"r²SCAN": 1.11, "r²SCAN+rVV10": 1.19, "PBEsol": 1.2, "RPBE": 0.93}, "with zero-point energies": {"r²SCAN": 1.25, "r²SCAN+rVV10": 1.33, "PBEsol": 1.34, "RPBE": 1.07}}, "agreement": "r²SCAN, r²SCAN+rVV10, PBEsol and RPBE put the static binding energy from 0.93 to 1.20 eV, a spread of 24% of r²SCAN's value.", "log₁₀ of the vacancies per host atom that would trap half of the guests": {"100 °C": {"r²SCAN": -16.8, "r²SCAN+rVV10": -17.9, "PBEsol": -18.0, "RPBE": -14.3}, "400 °C": {"r²SCAN": -9.3, "r²SCAN+rVV10": -9.9, "PBEsol": -10.0, "RPBE": -7.9}, "800 °C": {"r²SCAN": -5.9, "r²SCAN+rVV10": -6.3, "PBEsol": -6.3, "RPBE": -5.0}}, "in r²SCAN": {"form": "The guest is on a site of O, 0.03 Å from its centre.", "guest's nearest atoms' distances, Å": {"Ru": [1.93, 1.93, 1.96], "O": [2.48]}, "guest's Bader charge, e": -0.37, "guest's Bader volume, Å³": 5.7, "quanta of the guest's vibrations, meV": [89, 118, 158], "relaxation volume, Å³": -1.9, "strain energy of the fixed cell, eV": 0.0, "atoms around the guest (x y z from it, Å)": "Ru 0.86 0.86 1.49; Ru 0.86 0.86 -1.49; Ru -1.39 -1.39 0.00; O 1.75 1.75 0.00; O -0.52 2.21 1.54; O 2.21 -0.52 1.54; O -0.52 2.21 -1.54; O 2.21 -0.52 -1.54; O -2.25 -0.50 1.55; O -0.50 -2.25 1.55; O -2.25 -0.50 -1.55; O -0.50 -2.25 -1.55; O -0.01 -0.01 3.08; O -0.01 -0.01 -3.08; O -2.77 1.73 0.00; O 1.73 -2.77 0.00; Ru -1.40 3.10 0.00; Ru 3.10 -1.40 0.00"}}, "at the Ru vacancy": {"lone vacancy's formation energy, eV": {"r²SCAN": 3.8, "r²SCAN+rVV10": 3.97, "PBEsol": 3.07, "RPBE": 2.35}, "solution energy, with the making of the vacancy, eV": {"from H₂ gas": {"static": {"r²SCAN": 2.22, "r²SCAN+rVV10": 2.32, "PBEsol": 1.63, "RPBE": 1.25}, "with zero-point energies": {"r²SCAN": 2.37, "r²SCAN+rVV10": 2.48, "PBEsol": 1.79, "RPBE": 1.4}}}, "binding energy, eV": {"static": {"r²SCAN": 1.33, "r²SCAN+rVV10": 1.38, "PBEsol": 1.24, "RPBE": 1.06}, "with zero-point energies": {"r²SCAN": 1.36, "r²SCAN+rVV10": 1.41, "PBEsol": 1.27, "RPBE": 1.09}}, "agreement": "r²SCAN, r²SCAN+rVV10, PBEsol and RPBE put the static binding energy from 1.06 to 1.38 eV, a spread of 24% of r²SCAN's value.", "log₁₀ of the vacancies per host atom that would trap half of the guests": {"100 °C": {"r²SCAN": -19.0, "r²SCAN+rVV10": -19.7, "PBEsol": -17.8, "RPBE": -15.3}, "400 °C": {"r²SCAN": -11.0, "r²SCAN+rVV10": -11.3, "PBEsol": -10.3, "RPBE": -8.9}, "800 °C": {"r²SCAN": -7.2, "r²SCAN+rVV10": -7.5, "PBEsol": -6.8, "RPBE": -6.0}}, "in r²SCAN": {"form": "The guest lies 0.95 Å from the nearest site, which is one of O. Site with no atom of its own within 0.7 Å: Ru (1.0 Å from the guest).", "guest's nearest atoms' distances, Å": {"O": [0.97]}, "guest's Bader charge, e": 0.68, "guest's Bader volume, Å³": 2.0, "quanta of the guest's vibrations, meV": [23, 106, 440], "relaxation volume, Å³": 0.5, "strain energy of the fixed cell, eV": 0.0, "atoms around the guest (x y z from it, Å)": "O -0.53 -0.81 0.00; O -0.11 1.51 1.73; O -0.11 1.51 -1.73; O 1.79 -0.38 1.75; O 1.79 -0.38 -1.75; Ru -1.41 -1.68 1.58; Ru -1.41 -1.68 -1.58; O -2.27 1.94 0.00; O 2.31 2.04 0.00; Ru 0.84 0.56 3.03; Ru 0.84 0.56 -3.03; O -2.77 -0.30 1.56; O -2.77 -0.30 -1.56; O -0.55 -0.82 3.12; O -0.55 -0.82 -3.12; O 2.21 -2.54 0.00; O -2.27 -2.54 0.00; O -0.03 -3.04 1.56; O -0.03 -3.04 -1.56"}}}, "notes_on_the_results": {"doubts": ["At the guest at the Ru vacancy the guest is hardly held in one direction, so it was given a force constant of 0.3 eV/Å² there, and its entropy is rough."]}, "run_times": ["a perfect crystal, relaxed in r²SCAN in VASP, 3 runs (2 to 6 atoms): 171 to 613 s each on 32 vCPUs (AMD EPYC).", "a perfect crystal, relaxed in PBEsol in VASP, 2 runs (2 to 6 atoms): 61 to 317 s each on 32 vCPUs (AMD EPYC).", "a perfect crystal, relaxed in RPBE in VASP, 2 runs (2 to 6 atoms): 104 to 444 s each on 32 vCPUs (AMD EPYC).", "a perfect crystal, relaxed in r²SCAN+rVV10 in VASP, 2 runs (2 to 6 atoms): 169 to 562 s each on 32 vCPUs (AMD EPYC, Intel Xeon).", "a reference gas, relaxed in r²SCAN in VASP, with its vibrations, 2 runs (2 atoms): 197 to 478 s each on 16 vCPUs (AMD EPYC).", "a reference gas, relaxed in PBEsol in VASP, with its vibrations, 2 runs (2 atoms): 195 to 297 s each on 16 vCPUs (AMD EPYC).", "a reference gas, relaxed in RPBE in VASP, with its vibrations, 2 runs (2 atoms): 90 to 297 s each on 16 vCPUs (AMD EPYC).", "a reference gas, relaxed in r²SCAN+rVV10 in VASP, with its vibrations, 2 runs (2 atoms): 550 to 1,077 s each on 16 vCPUs (AMD EPYC).", "single points in r²SCAN and r²SCAN+rVV10 in VASP, with Bader charges by critic2, and r²SCAN's levels on the fine mesh, 8 runs (143 to 145 atoms): 7,766 to 17,710 s each on 32 vCPUs (AMD EPYC, Intel Xeon).", "a PBEsol single point in VASP, on the coarse mesh, 8 runs (143 to 145 atoms): 1,091 to 2,429 s each on 16 vCPUs (AMD EPYC, Intel Xeon).", "a RPBE single point in VASP, on the coarse mesh, 8 runs (143 to 145 atoms): 1,755 to 3,188 s each on 16 vCPUs (AMD EPYC).", "a search for forms and paths with the learned potential PET-MAD-S 1.6, which only proposes structures (145 atoms): 2,466 s on 8 vCPUs (AMD EPYC).", "a search for forms and paths with the learned potential PET-OMat-S 1.0, which only proposes structures (145 atoms): 1,612 s on 8 vCPUs (AMD EPYC).", "the choice of the next runs, with any further paths from the learned potential PET-MAD-S 1.6, 3 runs: 1 to 2 s each on 4 vCPUs (AMD EPYC).", "a r²SCAN single point in VASP, to screen a proposed structure, 17 runs (143 to 145 atoms): 988 to 2,087 s each on 16 vCPUs (AMD EPYC, Intel Xeon).", "a r²SCAN relaxation in VASP, with the guest's force constants, 3 runs (144 to 145 atoms): 2,041 to 4,084 s each on 32 vCPUs (AMD EPYC).", "a r²SCAN search for a saddle in VASP, with the guest's force constants and a descent to its ends, 2 runs (145 atoms): 4,830 to 7,592 s each on 32 vCPUs (AMD EPYC).", "PBEsol single points in VASP, with and without spin, 4 runs (144 to 145 atoms): 2,072 to 3,086 s each on 16 vCPUs (AMD EPYC, Intel Xeon).", "a search for single sites' forms with the learned potential PET-MAD-S 1.6, which only proposes structures, 2 runs (143 atoms): 692 to 850 s each on 4 vCPUs (AMD EPYC).", "a search for single sites' forms with the learned potential PET-OMat-S 1.0, which only proposes structures, 2 runs (143 atoms): 473 to 634 s each on 4 vCPUs (AMD EPYC).", "a r²SCAN relaxation in VASP, 2 runs (143 atoms): 1,890 to 4,060 s each on 32 vCPUs (AMD EPYC).", "a search for the guest's forms at a vacancy with the learned potential PET-MAD-S 1.6, which only proposes structures, 4 runs (144 atoms): 414 to 577 s each on 8 vCPUs (AMD EPYC).", "a search for the guest's forms at a vacancy with the learned potential PET-OMat-S 1.0, which only proposes structures, 2 runs (144 atoms): 396 to 406 s each on 8 vCPUs (AMD EPYC)."]}